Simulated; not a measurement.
{"solid": "WOF4", "about": "A crystal that was tested as a rival to conductors in their atomic layer deposition. It may be unstable, or no solid at these temperatures. It was relaxed from 2 structures of databases, of which the lowest goes on, with no shaking. No other forms were searched, so this needn't be the lowest or the usual one.", "method": "Plane-wave PAW DFT, with no Hubbard U or spin–orbit coupling. rev-vdW-DF2 made the structures, and the other functionals are single points on those. Each energy had a search for lower electronic states, and is extrapolated to no smearing. optB88-vdW is close kin to rev-vdW-DF2, so their agreement shows little, and RPBE has no dispersion, which leaves layered and molecular crystals strained or unbound. Every functional's thermal terms come from rev-vdW-DF2's harmonic phonons (by phonopy), at a fixed volume, with no electronic, magnetic or configurational entropy. Melting, sublimation and other changes of phase are ignored.", "lab_check": "This sort of solid hasn't been checked against measurements here.", "formation_in_eV_an_atom": {"from": "solid W and O₂ as an ideal gas at 1 bar and F₂ as an ideal gas at 1 bar", "static_energy": {"rev-vdW-DF2": -2.689, "r²SCAN+rVV10": -2.814, "optB88-vdW": -2.773, "RPBE": -2.527}, "agreement_on_that": "The methods agree on the sign, and range over 0.29 eV an atom, or 11% of their mean.", "enthalpy_at_298_K": {"rev-vdW-DF2": -2.669, "r²SCAN+rVV10": -2.793, "optB88-vdW": -2.753, "RPBE": -2.507}, "free_energy_at_200_°C": {"rev-vdW-DF2": -2.355, "r²SCAN+rVV10": -2.479, "optB88-vdW": -2.439, "RPBE": -2.193}, "free_energy_at_300_°C": {"rev-vdW-DF2": -2.29, "r²SCAN+rVV10": -2.415, "optB88-vdW": -2.374, "RPBE": -2.128}, "free_energy_at_400_°C": {"rev-vdW-DF2": -2.227, "r²SCAN+rVV10": -2.351, "optB88-vdW": -2.311, "RPBE": -2.065}}, "in_rev-vdW-DF2": {"space_group": "I4 (79)", "volume_in_Å³_an_atom": 14.42, "shortest_distances_in_Å": {"F–F": 2.591, "F–O": 2.665, "F–W": 1.859, "O–W": 1.733}, "structure": {"cell": {"a_Å": 5.069, "b_Å": 5.069, "c_Å": 5.069, "alpha": 98.868, "beta": 98.868, "gamma": 133.764}, "fractional_positions": "W 0.9971 0.9971 0.0000; O 0.5618 0.5618 0.0000; F 0.8096 0.1564 0.8150; F 0.1564 0.3414 0.3468; F 0.9946 0.8096 0.6532; F 0.3414 0.9946 0.1850"}, "other_forms": [{"space_group": "C2/m (12)", "higher_by_eV_an_atom": 0.033}], "phonons": {"atoms_in_the_supercell": 48, "highest_in_cm⁻¹_with_no_LO–TO_splitting": 1051, "zero_point_energy_in_eV_an_atom": 0.062, "entropy_at_298_K_in_J/K_a_mole_of_formula_units": 154.9}}, "Kohn–Sham_gap_in_eV_on_the_k-mesh,_which_can_miss_the_band_edges_or_a_crossing": {"rev-vdW-DF2": 4.54, "r²SCAN+rVV10": 4.97, "optB88-vdW": 4.54, "RPBE": 4.62}, "doubts": ["Some of these results are doubtful; see the notes after them."], "notes_on_the_results": {"doubts": ["0.4% of its modes are imaginary, down to 28i cm⁻¹, so either this structure would distort or the supercell or its k-mesh is too small. They count as 50 cm⁻¹, which makes its entropy doubtful."]}, "run_times": ["rev-vdW-DF2 relaxation of a crystal, 2 runs (6 to 24 atoms): 19 to 24 s each on 16 vCPUs (Intel Xeon).", "rev-vdW-DF2 single point, with a search for lower electronic states, 2 runs (6 to 24 atoms): 14 to 15 s each on 16 vCPUs (AMD EPYC).", "r²SCAN+rVV10 single point, with a search for lower electronic states (6 atoms): 17 s on 16 vCPUs (Intel Xeon).", "optB88-vdW single point, with a search for lower electronic states (6 atoms): 31 s on 16 vCPUs (Intel Xeon).", "RPBE single point, with a search for lower electronic states (6 atoms): 8 s on 16 vCPUs (AMD EPYC).", "rev-vdW-DF2 forces for phonopy's finite displacements, in the DFT code (48 atoms): 245 s on 16 vCPUs (Intel Xeon)."]}